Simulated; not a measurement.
{"formula": "Ta8Nb5", "space_group": "P-1", "property": "Bader charges", "method": {"name": "r²SCAN, with Bader's analysis of the density", "program": "our DFT code", "known_error": "In our tests on over 100 crystals, our DFT code's and VASP's mean charges of an element differed by 0.01 e in the median, and by about 0.3 e at most, in perchlorates, where our DFT code's match a calculation with all the electrons."}, "notes": ["A Bader charge is not an oxidation state: in a salt it's usually smaller, and in an alloy it also counts how the atoms share the space.", "Our own script averages the atoms' charges, and gives any maximum of the density on a bond between two like atoms of a non-metal or metalloid to those atoms.", "Electrons between the atoms, as in an electride, count as an atom's unless the density has a maximum there.", "The values leave out spin–orbit coupling."], "values": {"mean_charges_e": {"Ta": -0.06, "Nb": 0.09}, "mean_basin_volumes_Å3": {"Ta": 18.6, "Nb": 17.1}}, "structure": {"cell": {"a": 5.471, "b": 5.482, "c": 8.098, "alpha": 104.26, "beta": 89.84, "gamma": 95.34}, "sites": [["Ta", "2i", 0.0701, 0.8481, 0.309], ["Ta", "2i", 0.16, 0.6848, 0.6147], ["Ta", "2i", 0.3135, 0.3837, 0.2316], ["Ta", "2i", 0.4562, 0.0851, 0.848], ["Nb", "1a", 0, 0, 0], ["Nb", "2i", 0.2248, 0.5452, 0.9256], ["Nb", "2i", 0.3853, 0.2244, 0.5363]], "relaxed_in": "r²SCAN", "starting_structure": "a guess, made by putting other elements into another crystal's structure, and relaxing or resizing it with learned potentials"}, "ground_state": {"method": "r²SCAN", "program": "our DFT code", "energy_above_hull_meV_per_atom": 1, "magnetic_order": "none"}, "run_times": {"this_property": ["Our DFT code, r²SCAN single point with Bader charges (13 atoms, 400 k-points): 37 s on 16 vCPUs (AMD EPYC)."]}}